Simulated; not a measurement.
{"formula": "Mg2Rh3Sb2", "space_group": "R3m", "property": "plasma frequency and Fermi velocity", "method": {"name": "r²SCAN", "program": "The DFT code and BoltzTraP2 26.3.1", "known_error": "In our tests on 28 metals, its plasma frequencies missed the measured ones by 13% in the median and were mostly too high, most of all in the magnets Fe and FeSn, at 1.7 and 2.6 times the measured."}, "notes": ["BoltzTraP2 interpolated the bands from 169 irreducible k-points. The sums over the Fermi surface are at 300 K, without spin–orbit coupling. The plasma frequency is Drude's, unscreened. All electrons are taken to have one mean free path λ, which isn't calculated. Correlations that make electrons heavier are left out."], "values": {"plasma_frequency_eV": 3.81, "rms_fermi_velocity_1e5_m_per_s": 7.18, "resistivity_times_mean_free_path_1e-16_ohm_m2": 24.8, "lowest_plasma_frequency_eV": 2.58, "highest_plasma_frequency_eV": 4.29, "resistivity_times_mean_free_path_along_best_axis_1e-16_ohm_m2": 19.6, "resistivity_times_mean_free_path_along_worst_axis_1e-16_ohm_m2": 52.5}, "structure": {"cell": {"a": 4.418, "c": 21.515}, "sites": [["Mg", "3a", 0, 0, 0], ["Mg", "3a", 0, 0, 0.4872], ["Rh", "3a", 0, 0, 0.1246], ["Rh", "3a", 0, 0, 0.6145], ["Rh", "3a", 0, 0, 0.8711], ["Sb", "3a", 0, 0, 0.2481], ["Sb", "3a", 0, 0, 0.7419]], "relaxed_in": "r²SCAN", "starting_structure": "a guess, made by putting other elements into another crystal's structure, and relaxing or resizing it with learned potentials"}, "ground_state": {"method": "r²SCAN", "program": "dft", "energy_above_hull_meV_per_atom": 0, "magnetic_order": "none"}, "notes_on_the_results": {"notes": ["The plasma frequency is 4.29 eV in the ab plane and 2.58 along c, with a root mean square of 3.81. On their own k-mesh, these sums have 0.19 states per eV and atom at the Fermi level.", "The resistivity times λ is 19.6 × 10⁻¹⁶ Ω m² in the ab plane and 52.5 along c, with a harmonic mean of 24.8."]}, "run_times": {"this_property": ["r²SCAN single point with band energies, 2 runs (7 atoms, 392 k-points): 22 s (bands at 88 k-points) and 31 s (bands at 169 k-points) on 4 vCPUs (AMD EPYC).", "r²SCAN single point with band energies (7 atoms, 392 k-points, bands at 320 k-points): 12 s on 16 vCPUs (AMD EPYC).", "BoltzTraP2, band interpolation and Boltzmann transport, 2 runs (7 atoms, 4 bands): 4 s (88 irreducible k-points) and 4 s (169 irreducible k-points) on 4 vCPUs (AMD EPYC).", "Together these used 7.3 vCPU-minutes."]}}